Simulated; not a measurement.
{"material": "P6₃mc CdS(11-20) on Pbca HfO₂(001)", "family": "junctions of semiconductors and insulators", "design": {"substrate": "HfO2 Pbca", "film": "CdS", "fit": 1}, "method": "One abrupt interface between two stoichiometric slabs in vacuum, at 0 K, with the film strained to the substrate. Indices are on the axes of each space group's standard setting. Each crystal was relaxed beforehand in r²SCAN+rVV10 in VASP. The learned potential PET-MAD ranked its faces and endings, and with D3 chose the arrangement, and but for magnetic metals and some other magnets set the film's thinning and inner displacements and each slab's far face, which DFT holds as they are. r²SCAN+rVV10 in our DFT code (PAW, 480 eV, dipole correction) relaxed up to 6 Å on each side of the interface, and the same atoms of each slab alone, for up to three pairs of endings. The values are those of the pair with the highest work of separation less the cost of its two cuts, which is the potential's less what the bare slabs gain in DFT. Band edges are those of the unstrained bulk crystals in HSE06, plus any spin–orbit shift from r²SCAN in VASP, lined up by the atoms' potentials in each slab's middle, and followed to the interface along any field there.", "check_against_measurements": {"summary": "The valence offsets were compared with published measurements on 103 pairs, whatever face was measured, and the conduction offsets on 40, many of them derived from measured gaps. They were 0.91 and 0.93 eV off (root mean square). Half of the valence offsets were within 0.38 eV, but 19 missed by over 1 eV, and the worst by 3.9 eV. Sorted afterwards, those with a face that is said to be made neutral by a partly filled plane, or with a warning of a field, did no better than predicting no change, and those with a gap of over 6 eV were about 1.2 eV off. The work and the dipole are unchecked. About a fifth of the library was added after this comparison: most of its magnets, ordered alloys and semimetals, every crystal of over 24 atoms, and those with Pr, Nd or a noble gas.", "properties": {"valence offset": {"bar": "missed, with a mean error in a change of 0.92 eV, against a bar of 0.35 and 1.76 for predicting no change", "least_change_taken_as_resolved": "0.95 eV"}, "conduction offset": {"bar": "missed, with a mean error in a change of 0.70 eV, against a bar of 0.35 and 1.42 for predicting no change", "least_change_taken_as_resolved": "0.95 eV"}}}, "warnings": ["Nothing tests how far the two crystals would react in time, or whether this interface could be grown. Other faces, endings or oxygen contents can give very different values."], "caution": "Some of these results are doubtful; see the notes after them.", "substrate": {"formula": "HfO2", "space_group": "Pbca", "lattice_lengths_A": [5.037, 9.968, 5.214], "face": "(001)", "cells_in_the_ending": 1, "outer_planes_before_relaxing": "O₂, O₂ at 0.6 Å, Hf₂ at 1.1 Å, Hf₂ at 1.4 Å (the cut goes through a plane of O₄, and leaves it partly filled, with O₂)", "on_the_relaxed_bare_face": "each element's outermost atom lies at a depth of 0.0 Å for O and 1.0 Å for Hf", "hse06_gap_eV": 6.01, "r2scan_rvv10_gap_without_spin_orbit_coupling_eV": 4.88, "spin_orbit_coupling_included": true, "bare_ionisation_energy_eV": 9.21, "bare_electron_affinity_eV": 3.2}, "film": {"formula": "CdS", "space_group": "P6_3mc", "lattice_lengths_A": [4.149, 4.149, 6.761], "face": "(11-20)", "cells_in_the_ending": 1, "outer_planes_before_relaxing": "Cd₂S₂, Cd₂S₂ at 2.1 Å", "on_the_relaxed_bare_face": "each element's outermost atom lies at a depth of 0.0 Å for S and 0.6 Å for Cd", "note": "The lattice lengths are the unstrained crystal's, and the bare levels the strained film's.", "hse06_gap_eV": 2.19, "r2scan_rvv10_gap_without_spin_orbit_coupling_eV": 1.59, "spin_orbit_coupling_included": true, "bare_ionisation_energy_eV": 6.69, "bare_electron_affinity_eV": 4.5}, "fit": "2 cells of CdS(11-20) on 2 of HfO₂(001), with [1-10-1] along [010], in 100.4 Å² and 240 atoms; the film is strained by +4.9% and −1.5% in the plane and −1.6% along its normal", "values": {"valence_offset_eV": 1.96, "conduction_offset_eV": -1.86, "work_of_separation_J_per_m2": 0.72, "shortest_distance_across_A": 2.19, "interface_dipole_eV": -0.56, "alignment": "straddling (type I), with the lower conduction edge in CdS and the higher valence edge in CdS"}, "standard_errors": {}, "definitions": {"valence_offset_eV": "The film's valence edge less the substrate's.", "conduction_offset_eV": "The film's conduction edge less the substrate's.", "work_of_separation_J_per_m2": "The energy to part the interface into two relaxed slabs, with the film still strained.", "shortest_distance_across_A": "The shortest distance between an atom of the substrate and one of the film.", "interface_dipole_eV": "How far joining raises the film's levels against the substrate's, from where a common vacuum level puts them."}, "search": ["the learned potential PET-MAD, with D3's dispersion, relaxed 32 placings, and has a work of separation of 0.68 J/m² for this one", "HfO₂ ends, before relaxing and in one cell of its face, in O₂, O₂ at 0.6 Å, Hf₂ at 1.1 Å, Hf₂ at 1.4 Å (the cut goes through a plane of O₄, and leaves it partly filled, with O₂)", "CdS ends, before relaxing and in one cell of its face, in Cd₂S₂, Cd₂S₂ at 2.1 Å"], "other_endings": [], "bonding": "shortest distance across 2.19 Å (Cd–O, the film's atom first); contacts within 1.17 times their covalent radii and 0.7 Å of both atoms' shortest: Cd–O 4.0 per nm² at 2.19–2.32 Å, S–Hf 4.0 per nm² at 2.76–2.91 Å", "structure": {"cell_A": [[0.0, 9.968, 0.0], [-10.074, 0.0, 0.0], [0.0, 0.0, 50.4]], "symbols": "O O O O Hf Hf Hf Hf O O O O O O O O Hf Hf Hf Hf O O O O O O O O Hf Hf Hf Hf O O O O O O O O Hf Hf Hf Hf O O O O O O O O Hf Hf Hf Hf O O O O O O O O Hf Hf Hf Hf O O O O O O O O Hf Hf Hf Hf O O O O O O O O Hf Hf Hf Hf O O O O O O O O Hf Hf Hf Hf O O O O O O O O Hf Hf Hf Hf O O O O O O O O Hf Hf Hf Hf O O O O O O O O Hf Hf Hf Hf O O O O O O O O Hf Hf Hf Hf O O O O O O O O Hf Hf Hf Hf O O O O Cd Cd S S Cd Cd S S Cd Cd S S Cd Cd S S Cd Cd S S Cd Cd S S Cd Cd S S Cd Cd S S Cd Cd S S Cd Cd S S Cd Cd S S Cd Cd S S Cd Cd S S Cd Cd S S Cd Cd S S Cd Cd S S Cd Cd S S Cd Cd S S", "substrate_atoms": 168, "positions_from_the_learned_potential_A": [[-2.42, 4.96, 7.33], [-0.1, 9.94, 7.33], [-2.82, 7.79, 7.59], [-4.73, 2.81, 7.59], [-1.25, 3.78, 8.35], [-1.27, 8.76, 8.36], [-3.48, 6.2, 8.53], [-4.07, 1.21, 8.53], [-2.14, 2.09, 8.94], [-0.37, 7.07, 8.94], [-2.44, 4.78, 9.83], [-5.11, 9.77, 9.83], [-9.98, 4.8, 9.65], [-2.61, 9.78, 9.66], [-4.61, 2.19, 10.29], [-2.94, 7.17, 10.29], [-1.17, 6.12, 10.8], [-1.35, 1.14, 10.81], [-3.74, 3.84, 11.19], [-3.81, 8.82, 11.19], [-0.59, 7.86, 11.68], [-1.93, 2.87, 11.68], [-4.99, 5.19, 12.23], [-2.56, 0.21, 12.23], [-2.47, 5.25, 12.4], [-0.05, 0.27, 12.4], [-3.18, 7.89, 12.98], [-4.37, 2.9, 12.98], [-1.23, 3.84, 13.45], [-1.29, 8.82, 13.45], [-3.81, 6.13, 13.81], [-3.75, 1.15, 13.81], [-1.86, 2.08, 14.27], [-0.66, 7.07, 14.27], [-2.53, 4.75, 14.87], [-5.02, 9.73, 14.87], [-0.01, 4.75, 14.99], [-2.51, 9.73, 14.99], [-4.37, 2.08, 15.59], [-3.18, 7.07, 15.59], [-1.29, 6.13, 16.05], [-1.23, 1.15, 16.05], [-3.75, 3.84, 16.42], [-3.81, 8.82, 16.42], [-0.66, 7.89, 16.88], [-1.86, 2.9, 16.88], [-5.02, 5.22, 17.48], [-2.53, 0.23, 17.48], [-2.51, 5.22, 17.6], [-0.01, 0.23, 17.6], [-3.18, 7.89, 18.2], [-4.37, 2.9, 18.2], [-1.23, 3.84, 18.66], [-1.29, 8.82, 18.66], [-3.81, 6.13, 19.03], [-3.75, 1.15, 19.03], [-1.86, 2.08, 19.49], [-0.66, 7.07, 19.49], [-2.56, 4.72, 20.07], [-4.99, 9.69, 20.08], [-0.04, 4.77, 20.23], [-2.48, 9.76, 20.23], [-4.44, 2.1, 20.79], [-3.12, 7.09, 20.8], [-1.3, 6.13, 21.28], [-1.22, 1.16, 21.27], [-3.84, 3.83, 21.66], [-3.71, 8.84, 21.65], [-0.43, 7.76, 22.22], [-2.12, 2.76, 22.27], [-5.16, 5.12, 22.76], [-2.41, 0.18, 22.77], [-2.58, 5.19, 22.64], [-10.02, 0.18, 22.62], [-2.88, 7.93, 23.49], [-4.68, 2.87, 23.44], [-1.56, 3.87, 24.06], [-1.01, 8.77, 23.98], [-3.98, 6.34, 23.91], [-3.66, 1.28, 23.99], [-2.24, 2.25, 24.93], [-0.24, 7.13, 24.85], [-2.99, 5.11, 25.04], [-4.73, 0.11, 25.16], [-7.45, 4.96, 7.33], [-5.14, 9.94, 7.33], [-7.86, 7.79, 7.59], [-9.77, 2.81, 7.59], [-6.29, 3.78, 8.35], [-6.31, 8.76, 8.36], [-8.52, 6.2, 8.53], [-9.11, 1.21, 8.53], [-7.18, 2.09, 8.94], [-5.41, 7.07, 8.94], [-7.48, 4.78, 9.83], [-0.08, 9.77, 9.83], [-4.94, 4.8, 9.65], [-7.64, 9.78, 9.66], [-9.65, 2.19, 10.29], [-7.98, 7.17, 10.29], [-6.2, 6.12, 10.8], [-6.39, 1.14, 10.81], [-8.78, 3.84, 11.19], [-8.85, 8.82, 11.19], [-5.63, 7.86, 11.68], [-6.97, 2.87, 11.68], [-10.03, 5.19, 12.23], [-7.6, 0.21, 12.23], [-7.5, 5.25, 12.4], [-5.09, 0.27, 12.4], [-8.22, 7.89, 12.98], [-9.41, 2.9, 12.98], [-6.27, 3.84, 13.45], [-6.33, 8.82, 13.45], [-8.84, 6.13, 13.81], [-8.79, 1.15, 13.81], [-6.89, 2.08, 14.27], [-5.7, 7.07, 14.27], [-7.57, 4.75, 14.87], [-10.06, 9.73, 14.87], [-5.05, 4.75, 14.99], [-7.54, 9.73, 14.99], [-9.41, 2.08, 15.59], [-8.22, 7.07, 15.59], [-6.33, 6.13, 16.05], [-6.27, 1.15, 16.05], [-8.79, 3.84, 16.42], [-8.84, 8.82, 16.42], [-5.7, 7.89, 16.88], [-6.89, 2.9, 16.88], [-10.06, 5.22, 17.48], [-7.57, 0.23, 17.48], [-7.54, 5.22, 17.6], [-5.05, 0.23, 17.6], [-8.22, 7.89, 18.2], [-9.41, 2.9, 18.2], [-6.27, 3.84, 18.66], [-6.33, 8.82, 18.66], [-8.84, 6.13, 19.03], [-8.79, 1.15, 19.03], [-6.89, 2.08, 19.49], [-5.7, 7.07, 19.49], [-7.6, 4.71, 20.08], [-10.03, 9.7, 20.07], [-5.07, 4.77, 20.23], [-7.51, 9.76, 20.24], [-9.48, 2.11, 20.8], [-8.15, 7.08, 20.79], [-6.33, 6.12, 21.27], [-6.27, 1.15, 21.3], [-8.9, 3.84, 21.67], [-8.74, 8.82, 21.66], [-5.39, 7.69, 22.31], [-7.2, 2.72, 22.29], [-0.08, 5.18, 22.79], [-7.46, 0.15, 22.78], [-7.59, 5.14, 22.65], [-4.99, 0.17, 22.67], [-7.9, 7.86, 23.46], [-9.74, 2.94, 23.5], [-6.55, 3.77, 24.1], [-6.07, 8.84, 24.08], [-8.78, 6.18, 24.02], [-8.76, 1.29, 23.96], [-7.27, 2.13, 24.93], [-5.38, 7.22, 24.96], [-7.76, 5.02, 25.17], [-9.94, 0.18, 25.05], [-0.49, 6.15, 42.47], [-9.16, 9.75, 42.47], [-6.84, 9.16, 43.07], [-1.08, 8.47, 43.07], [-2.5, 8.64, 41.0], [-6.65, 7.75, 41.0], [-9.35, 1.78, 40.92], [-8.56, 5.98, 40.92], [-10.06, 6.12, 38.85], [-9.2, 0.29, 38.85], [-6.84, 9.28, 38.92], [-0.98, 8.47, 38.91], [-2.48, 8.64, 36.86], [-6.67, 7.8, 36.86], [-9.34, 1.84, 36.86], [-8.51, 5.99, 36.86], [-10.03, 6.14, 34.82], [-9.19, 0.32, 34.81], [-6.83, 9.32, 34.82], [-0.95, 8.49, 34.82], [-2.48, 8.64, 32.78], [-6.67, 7.8, 32.77], [-9.34, 1.84, 32.78], [-8.51, 5.99, 32.78], [-10.04, 6.1, 30.75], [-9.06, 0.26, 30.8], [-6.74, 9.23, 30.67], [-0.92, 8.48, 30.77], [-2.79, 8.74, 29.03], [-6.57, 7.73, 28.49], [-9.2, 1.84, 28.82], [-8.49, 6.09, 28.72], [-0.32, 6.59, 27.11], [-9.6, 9.96, 27.22], [-7.2, 9.26, 26.6], [-1.64, 8.65, 26.83], [-5.53, 1.17, 42.47], [-4.12, 4.77, 42.47], [-1.81, 4.18, 43.07], [-6.12, 3.48, 43.07], [-7.54, 3.65, 41.0], [-1.62, 2.77, 41.0], [-4.31, 6.76, 40.92], [-3.53, 1.0, 40.92], [-5.03, 1.14, 38.85], [-4.16, 5.27, 38.85], [-1.8, 4.29, 38.92], [-6.02, 3.49, 38.91], [-7.51, 3.65, 36.86], [-1.63, 2.82, 36.86], [-4.31, 6.82, 36.86], [-3.47, 1.01, 36.86], [-5.0, 1.16, 34.82], [-4.15, 5.31, 34.81], [-1.79, 4.33, 34.82], [-5.99, 3.5, 34.82], [-7.51, 3.65, 32.78], [-1.63, 2.82, 32.77], [-4.31, 6.82, 32.78], [-3.47, 1.01, 32.78], [-5.1, 1.25, 30.83], [-4.23, 5.21, 30.8], [-1.82, 4.31, 30.71], [-6.14, 3.54, 30.65], [-7.46, 3.81, 28.3], [-1.52, 2.67, 28.74], [-4.27, 6.7, 28.74], [-3.6, 1.14, 28.79], [-5.47, 1.12, 27.0], [-3.37, 4.9, 27.18], [-0.88, 4.19, 26.75], [-5.5, 3.62, 26.69]], "relaxed_positions_A": [[-2.42, 4.96, 7.33], [-0.1, 9.94, 7.33], [-2.82, 7.79, 7.59], [-4.73, 2.81, 7.59], [-1.25, 3.78, 8.35], [-1.27, 8.76, 8.36], [-3.48, 6.2, 8.53], [-4.07, 1.21, 8.53], [-2.14, 2.09, 8.94], [-0.37, 7.07, 8.94], [-2.44, 4.78, 9.83], [-5.11, 9.77, 9.83], [-9.98, 4.8, 9.65], [-2.61, 9.78, 9.66], [-4.61, 2.19, 10.29], [-2.94, 7.17, 10.29], [-1.17, 6.12, 10.8], [-1.35, 1.14, 10.81], [-3.74, 3.84, 11.19], [-3.81, 8.82, 11.19], [-0.59, 7.86, 11.68], [-1.93, 2.87, 11.68], [-4.99, 5.19, 12.23], [-2.56, 0.21, 12.23], [-2.47, 5.25, 12.4], [-0.05, 0.27, 12.4], [-3.18, 7.89, 12.98], [-4.37, 2.9, 12.98], [-1.23, 3.84, 13.45], [-1.29, 8.82, 13.45], [-3.81, 6.13, 13.81], [-3.75, 1.15, 13.81], [-1.86, 2.08, 14.27], [-0.66, 7.07, 14.27], [-2.53, 4.75, 14.87], [-5.02, 9.73, 14.87], [-0.01, 4.75, 14.99], [-2.51, 9.73, 14.99], [-4.37, 2.08, 15.59], [-3.18, 7.07, 15.59], [-1.29, 6.13, 16.05], [-1.23, 1.15, 16.05], [-3.75, 3.84, 16.42], [-3.81, 8.82, 16.42], [-0.66, 7.89, 16.88], [-1.86, 2.9, 16.88], [-5.02, 5.22, 17.48], [-2.53, 0.23, 17.48], [-2.51, 5.22, 17.6], [-0.01, 0.23, 17.6], [-3.18, 7.89, 18.2], [-4.37, 2.9, 18.2], [-1.23, 3.84, 18.66], [-1.29, 8.82, 18.66], [-3.81, 6.13, 19.03], [-3.75, 1.15, 19.03], [-1.86, 2.08, 19.49], [-0.66, 7.07, 19.49], [-2.57, 4.72, 20.06], [-4.99, 9.69, 20.07], [-0.04, 4.77, 20.24], [-2.47, 9.76, 20.23], [-4.43, 2.09, 20.79], [-3.13, 7.09, 20.8], [-1.3, 6.12, 21.29], [-1.22, 1.17, 21.28], [-3.84, 3.83, 21.66], [-3.71, 8.84, 21.65], [-0.45, 7.77, 22.2], [-2.09, 2.78, 22.23], [-5.17, 5.12, 22.76], [-2.41, 0.2, 22.78], [-2.59, 5.2, 22.64], [-10.01, 0.18, 22.62], [-2.88, 7.93, 23.47], [-4.68, 2.86, 23.43], [-1.56, 3.88, 24.07], [-1.02, 8.77, 23.97], [-3.98, 6.34, 23.92], [-3.68, 1.27, 24.01], [-2.24, 2.25, 24.89], [-0.23, 7.14, 24.84], [-3.0, 5.12, 25.05], [-4.74, 0.11, 25.17], [-7.45, 4.96, 7.33], [-5.14, 9.94, 7.33], [-7.86, 7.79, 7.59], [-9.77, 2.81, 7.59], [-6.29, 3.78, 8.35], [-6.31, 8.76, 8.36], [-8.52, 6.2, 8.53], [-9.11, 1.21, 8.53], [-7.18, 2.09, 8.94], [-5.41, 7.07, 8.94], [-7.48, 4.78, 9.83], [-0.08, 9.77, 9.83], [-4.94, 4.8, 9.65], [-7.64, 9.78, 9.66], [-9.65, 2.19, 10.29], [-7.98, 7.17, 10.29], [-6.2, 6.12, 10.8], [-6.39, 1.14, 10.81], [-8.78, 3.84, 11.19], [-8.85, 8.82, 11.19], [-5.63, 7.86, 11.68], [-6.97, 2.87, 11.68], [-10.03, 5.19, 12.23], [-7.6, 0.21, 12.23], [-7.5, 5.25, 12.4], [-5.09, 0.27, 12.4], [-8.22, 7.89, 12.98], [-9.41, 2.9, 12.98], [-6.27, 3.84, 13.45], [-6.33, 8.82, 13.45], [-8.84, 6.13, 13.81], [-8.79, 1.15, 13.81], [-6.89, 2.08, 14.27], [-5.7, 7.07, 14.27], [-7.57, 4.75, 14.87], [-10.06, 9.73, 14.87], [-5.05, 4.75, 14.99], [-7.54, 9.73, 14.99], [-9.41, 2.08, 15.59], [-8.22, 7.07, 15.59], [-6.33, 6.13, 16.05], [-6.27, 1.15, 16.05], [-8.79, 3.84, 16.42], [-8.84, 8.82, 16.42], [-5.7, 7.89, 16.88], [-6.89, 2.9, 16.88], [-10.06, 5.22, 17.48], [-7.57, 0.23, 17.48], [-7.54, 5.22, 17.6], [-5.05, 0.23, 17.6], [-8.22, 7.89, 18.2], [-9.41, 2.9, 18.2], [-6.27, 3.84, 18.66], [-6.33, 8.82, 18.66], [-8.84, 6.13, 19.03], [-8.79, 1.15, 19.03], [-6.89, 2.08, 19.49], [-5.7, 7.07, 19.49], [-7.6, 4.71, 20.07], [-10.02, 9.7, 20.06], [-5.08, 4.76, 20.23], [-7.51, 9.75, 20.23], [-9.47, 2.1, 20.79], [-8.16, 7.07, 20.79], [-6.33, 6.12, 21.28], [-6.26, 1.15, 21.3], [-8.9, 3.84, 21.67], [-8.74, 8.82, 21.65], [-5.4, 7.7, 22.29], [-7.19, 2.73, 22.27], [-0.08, 5.19, 22.79], [-7.46, 0.16, 22.77], [-7.6, 5.15, 22.65], [-4.99, 0.17, 22.67], [-7.91, 7.86, 23.45], [-9.73, 2.93, 23.49], [-6.54, 3.77, 24.1], [-6.08, 8.84, 24.08], [-8.77, 6.18, 24.03], [-8.77, 1.28, 23.97], [-7.26, 2.12, 24.89], [-5.4, 7.22, 24.93], [-7.76, 5.01, 25.17], [-9.95, 0.18, 25.05], [-0.5, 6.17, 42.45], [-9.17, 9.77, 42.44], [-6.85, 9.18, 43.05], [-1.09, 8.48, 43.05], [-2.51, 8.65, 40.98], [-6.66, 7.77, 40.98], [-9.36, 1.8, 40.9], [-8.57, 6.0, 40.9], [-10.07, 6.14, 38.83], [-9.21, 0.3, 38.83], [-6.85, 9.29, 38.9], [-0.99, 8.49, 38.89], [-2.49, 8.65, 36.84], [-6.68, 7.82, 36.83], [-9.35, 1.86, 36.83], [-8.52, 6.01, 36.84], [-10.04, 6.16, 34.79], [-9.2, 0.34, 34.79], [-6.84, 9.33, 34.79], [-0.96, 8.5, 34.79], [-2.49, 8.65, 32.75], [-6.68, 7.82, 32.75], [-9.35, 1.86, 32.75], [-8.52, 6.01, 32.75], [-10.05, 6.11, 30.74], [-9.07, 0.27, 30.79], [-6.74, 9.25, 30.64], [-0.93, 8.5, 30.73], [-2.82, 8.74, 29.05], [-6.58, 7.73, 28.49], [-9.2, 1.84, 28.79], [-8.53, 6.1, 28.68], [-0.38, 6.61, 27.09], [-9.66, 9.94, 27.22], [-7.25, 9.24, 26.57], [-1.73, 8.67, 26.79], [-5.54, 1.18, 42.45], [-4.13, 4.78, 42.44], [-1.82, 4.19, 43.05], [-6.13, 3.5, 43.05], [-7.55, 3.67, 40.98], [-1.63, 2.78, 40.98], [-4.32, 6.78, 40.9], [-3.54, 1.01, 40.9], [-5.03, 1.16, 38.83], [-4.17, 5.29, 38.83], [-1.81, 4.31, 38.9], [-6.03, 3.5, 38.89], [-7.52, 3.67, 36.84], [-1.64, 2.83, 36.83], [-4.32, 6.84, 36.83], [-3.48, 1.02, 36.84], [-5.0, 1.17, 34.79], [-4.16, 5.32, 34.79], [-1.8, 4.35, 34.79], [-6.0, 3.52, 34.79], [-7.52, 3.67, 32.75], [-1.64, 2.83, 32.75], [-4.32, 6.84, 32.75], [-3.48, 1.02, 32.75], [-5.11, 1.28, 30.81], [-4.25, 5.22, 30.8], [-1.83, 4.32, 30.67], [-6.16, 3.56, 30.61], [-7.47, 3.83, 28.26], [-1.52, 2.67, 28.72], [-4.28, 6.7, 28.72], [-3.6, 1.14, 28.77], [-5.52, 1.09, 27.02], [-3.35, 4.86, 27.19], [-0.83, 4.19, 26.71], [-5.48, 3.6, 26.66]], "largest_force_eV_per_A": 0.068}, "notes_on_the_results": {"warnings": ["HfO₂'s bare levels, and so the dipole, are those of its partly filled plane, and may be far from a real surface's. So may the line-up, where the crystals hardly bond."]}, "run_times": ["structure search with the learned potential PET-MAD and D3 (240 atoms): 498 s on 16 vCPUs (AMD EPYC).", "r²SCAN+rVV10 potentials and edges of a bulk crystal in our DFT code, 2 runs (4 to 24 atoms): 5 to 12 s each on 16 vCPUs (Intel Xeon).", "HSE06 band edges of a bulk crystal in our DFT code (24 atoms): 25 s on 60 vCPUs (AMD EPYC).", "HSE06 band edges of a bulk crystal in our DFT code (4 atoms): 23 s on 16 vCPUs (Intel Xeon).", "r²SCAN+rVV10 relaxation of a slab in our DFT code, 3 runs (72 to 240 atoms): 41 to 1,268 s each on 16 vCPUs (AMD EPYC, Intel Xeon).", "r²SCAN+rVV10 single point of a slab in our DFT code, 3 runs (72 to 240 atoms): 25 to 463 s each on 16 vCPUs (AMD EPYC, Intel Xeon)."]}